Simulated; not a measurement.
{"formula": "CaCu8As4", "space_group": "I4/m", "property": "orbital make-up of the electronic states", "method": {"name": "r²SCAN, with Löwdin's projections of the states", "program": "our DFT code", "known_error": "In our tests on 61 crystals, our DFT code and VASP agreed within 0.05 eV on a centre and 1 point on a share nine times in ten, but another choice of orbitals often changes a share by 10 to 60% of itself, and typically moves a centre by 0.1 eV, or by 0.3 for an early metal's d and 0.7 for a metal's p."}, "notes": ["Our DFT code projects the states on free atoms' orbitals, made orthogonal by Löwdin's method, and our own script averages over energy, so counts and shares are approximate.", "A shell's centre is the mean energy of the middle 80% of its filled states, over all its element's atoms, and its marks are the means around their 10% and 90% points. Its count includes its share of the bonds, so a formally empty shell has one too.", "Energies are from the Fermi level, and states are counted down to −12 eV, or −17 for As 4s and As 4p. A shell may have gaps between its marks, so its centre is a mean and needn't be a level. Weight in a distant band can pull a mark far out, and the centre too.", "Densities of states are of both spins, and are converged to about 5%, except beside narrow peaks and in dips. Those at the Fermi level are averaged over about 0.1 eV, so beside a steep edge they take in its tail.", "The rest of the states lies in shells that aren't named, such as most elements' outer s, or in no orbital, as between the atoms. Most metals' empty p shells aren't projected on, so their neighbours' counts and shares take in part of that weight.", "The empty d shell of Ca is projected on for the shares, and not for the counts.", "The d shell of Ca is wide enough to take in part of the neighbours' states, so its weight at the Fermi level can be too high."], "values": {"filled_shells": {"Cu 3d": {"electrons_per_atom": 9.7, "centre_eV": -3.14, "lower_mark_eV": -4.6, "upper_mark_eV": -1.9}, "As 4s": {"electrons_per_atom": 1.8, "centre_eV": -11.42, "lower_mark_eV": -12.7, "upper_mark_eV": -4.4}, "As 4p": {"electrons_per_atom": 4.3, "centre_eV": -3.73, "lower_mark_eV": -6.5, "upper_mark_eV": -0.6}}, "states_at_the_fermi_level_per_eV_per_atom": 0.3, "mean_states_per_eV_per_atom_in_ranges_from_the_fermi_level": {"−1.5 to 0 eV": 0.48, "−0.3 to 0 eV": 0.32, "0 to 0.3 eV": 0.27, "0 to 1.5 eV": 0.18}, "shares_at_the_fermi_level_percent": {"As 4p": 51, "Cu 3d": 29, "Ca 3d": 5, "As 4s": 2, "the rest": 13}, "states_at_the_fermi_level_per_eV_per_atom_of_its_element": {"Ca 3d": 0.18, "Cu 3d": 0.14, "As 4s": 0.02, "As 4p": 0.49}}, "structure": {"cell": {"a": 10.251, "c": 3.847}, "sites": [["Ca", "2a", 0, 0, 0], ["Cu", "8h", 0.0276, 0.3741, 0], ["Cu", "8h", 0.205, 0.6825, 0], ["As", "8h", 0.2576, 0.4368, 0]], "relaxed_in": "r²SCAN", "starting_structure": "a guess, made by putting other elements into another crystal's structure, and relaxing or resizing it with learned potentials"}, "ground_state": {"method": "r²SCAN", "program": "our DFT code", "energy_above_hull_meV_per_atom": 22, "magnetic_order": "none"}, "notes_on_the_results": {"notes": ["Within 1.5 eV of the Fermi level the density of states, per eV and atom and averaged over about 0.1 eV, is highest (0.62) at the lower end of that range. Within 1.5 eV of the Fermi level it is lowest (0.096) at +0.70 eV."]}, "run_times": {"this_property": ["Our DFT code, r²SCAN single point with density of states, 2 runs (13 atoms, 10×10×10 k-mesh, 18×18×18 k-mesh for the density of states): 2.8 to 3.2 min each on 16 vCPUs (Intel Xeon).", "Of these, the runs added for the analysis of the shells (methods run: r²SCAN) used 45 vCPU-minutes.", "Of these, the runs added for the analysis of the Fermi level (methods run: r²SCAN) used 51 vCPU-minutes.", "A calculation may also rest on runs that weren't added for it."]}}